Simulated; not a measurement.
{"series": "Co at the Σ9 (221)[1-10] symmetric tilt boundary of fcc metals", "what_changes": "the host", "about": "These values are gathered from the members' own records, and the series may have further members that aren't given here. A pair of members is compared in the methods that have both. The methods disagree on it if two put it in opposite orders, each by more than any stated margin, and it's otherwise too close to tell if one is within that margin. Signs are counted likewise. A percentage is null where the mean size is within the margin. Agreement between methods doesn't show that they're right.", "quantities": [{"quantity": "segregation energy, in eV: the guest's lowest form at the boundary less its lowest in the bulk, so negative where it's bound", "methods_and_checks": [{"for": ["Ni"], "about": "In our tests on 14 cases in metals, twice the area moved the lowest segregation energy by 0.04 eV on average (6% of the mean size, and at most 0.20 eV), and the change in the work of separation by 0.05 eV on average (5% of the mean size, and at most 0.39 eV). Harder searches on other potentials found a form over 0.05 eV lower, in the bulk or at the boundary, in none of 40 random cases, and on the faces in 1 of 40. This sort missed its lab check, of segregation energies in metals. Differences between guests' enthalpies in one metal were off by 0.43 eV, or 139% of their measured size. The median of three of our higher-energy boundaries stood for a polycrystal. Ours is the lowest site's energy at 0 K, while a measurement is made hot, and averages over many sites."}, {"for": ["Cu", "Rh", "Ir"], "about": "r²SCAN relaxations, from a learned potential's search, with the other methods as single points on those structures, scaled to their own lattices. They're at 0 K, with one guest in a small periodic cell. In our tests on 14 cases in metals, twice the area moved the lowest segregation energy by 0.04 eV on average (6% of the mean size, and at most 0.20 eV), and the change in the work of separation by 0.05 eV on average (5% of the mean size, and at most 0.39 eV). Harder searches on other potentials found a form over 0.05 eV lower, in the bulk or at the boundary, in none of 40 random cases, and on the faces in 1 of 40. This sort missed its lab check, of segregation energies in metals. Differences between guests' enthalpies in one metal were off by 0.43 eV, or 139% of their measured size. The median of three of our higher-energy boundaries stood for a polycrystal. Ours is the lowest site's energy at 0 K, while a measurement is made hot, and averages over many sites."}], "members": [{"member": "Ni"}, {"member": "Cu", "r²SCAN": 0.0, "PBEsol": 0.0, "RPBE": 0.0}, {"member": "Rh", "r²SCAN": -0.09, "PBEsol": -0.17, "RPBE": -0.11}, {"member": "Ir", "r²SCAN": -0.11, "RPBE": -0.07}]}, {"quantity": "change in the ideal work of separation, in eV for each guest, when the boundary is parted into two free faces, with the guest in its lowest form on or just under either face", "methods_and_checks": [{"for": ["Ni"], "about": "In our tests on 14 cases in metals, twice the area moved the lowest segregation energy by 0.04 eV on average (6% of the mean size, and at most 0.20 eV), and the change in the work of separation by 0.05 eV on average (5% of the mean size, and at most 0.39 eV). Harder searches on other potentials found a form over 0.05 eV lower, in the bulk or at the boundary, in none of 40 random cases, and on the faces in 1 of 40. This sort passed its lab check, of the sign of a guest's effect on cohesion in metals. Most of those measurements are loose, and the size of the change is unchecked."}, {"for": ["Cu", "Rh", "Ir"], "about": "r²SCAN relaxations, from a learned potential's search, with the other methods as single points on those structures, scaled to their own lattices. They're at 0 K, with one guest in a small periodic cell. In our tests on 14 cases in metals, twice the area moved the lowest segregation energy by 0.04 eV on average (6% of the mean size, and at most 0.20 eV), and the change in the work of separation by 0.05 eV on average (5% of the mean size, and at most 0.39 eV). Harder searches on other potentials found a form over 0.05 eV lower, in the bulk or at the boundary, in none of 40 random cases, and on the faces in 1 of 40. This sort passed its lab check, of the sign of a guest's effect on cohesion in metals. Most of those measurements are loose, and the size of the change is unchecked."}], "members": [{"member": "Ni"}, {"member": "Cu", "r²SCAN": 0.0, "PBEsol": 0.07, "RPBE": 0.04}, {"member": "Rh", "note": "In r²SCAN, on the faces, the cell without the guest is magnetic, which may be an artefact.", "r²SCAN": -0.21, "PBEsol": 0.01, "RPBE": -0.02}, {"member": "Ir", "r²SCAN": -0.32, "RPBE": -0.19}]}]}